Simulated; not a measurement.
{"series": "Thermal ALD on Co(0001) with CH3CH(CH3)OH", "what_changes": "the metal's precursor", "about": "These values are gathered from the members' own records, and the series may have further members that aren't given here. A pair of members is compared in the methods that have both. The methods disagree on it if two put it in opposite orders, each by more than any stated margin, and it's otherwise too close to tell if one is within that margin. Signs are counted likewise. A percentage is null where the mean size is within the margin. Agreement between methods doesn't show that they're right.", "quantities": [{"quantity": "the lowest temperature at which the film grows, limited or not, in K", "methods_and_checks": ["Our own mean-field simulations of thermal ALD on one face of the film, every 25 °C from 50 to 650 °C, with rate constants from plane-wave DFT: rev-vdW-DF2's structures and vibrations, and each functional's single points. Doses are 10 Pa of the precursor for 2 s and 100 Pa of each co-reactant for 10 s. optB88-vdW is close kin to rev-vdW-DF2, and RPBE has no dispersion, which can give a molecule a false barrier to landing. The model has only the film's own surface and buries free carbon only where a quantity says so, so it can miss the decomposition that ends a real window. It assumes that by-products never return, so that an uphill cycle can run, that a dose of Si or B limits itself, and that just one layer of a compound film can react in a cycle, and mixes freely. It also assumes that H and a co-reactant's own species don't crowd the precursor's, though in DFT's layers they do. Many windows rest on that, so a note gives rev-vdW-DF2's value with shared crowding where it differs. Each cycle has its own list of steps, whose choice can change a carbon-bearing precursor's growth hundreds of times, and decide whether there is any. A full layer can jam, since a step's products need their whole size in it, which can give a false lack of growth. Growth can be very sensitive to those sizes: making one residue 7% smaller cut one cycle's a hundredfold, and giving fragments that differ only in H their own sizes, in place of one, moved some onsets by over 200 K, in several functionals alike. Growth counts as the film's where it's near its composition, the precursor doesn't go on depositing with its residues, and no one foreign solid stays favoured, with over one atom a nm² of its foreign elements on the face, through all the doses (in unlimited growth, the precursor's) of the last cycle, or of most of the last ones where they swing. One usually is after some dose, so a real film may be impure. Growth doesn't count as self-limited where a longer dose of the precursor, or of a co-reactant with Al or Zn, was found to raise the deposit steeply, to several layers. All four functionals put every checked deposition from a halide, a carbonyl or RuO4 too far uphill, by about half of its enthalpy's mean size, so a lack of growth, or etching, may be false even where they agree. This model missed our pass mark against published processes (70% of each outcome right, and temperatures within 50 K, better than guessing their median and 75% in order). So did an earlier version, whose cases guided its changes. It ran at its own doses, on flat faces, and is fitted to no case, but wasn't built blind to any. Growth counted, self-limited or not, at any temperature that the paper tried, unless one foreign solid stayed favoured. The figures are rev-vdW-DF2's. Its new cases are too few for a pass. Of 6 processes that grew the metal, it grew it in 3, but all of those are just old cases with one more dose. In 6 that grew an oxide or a nitride, it grew no metal, but nothing else either. For 7 precursors, its temperatures of decomposition were a mean 219 K from the published ones (42% of the absolute temperature; +162 K with its sign), or 120 K (23%; +40 K) if their carbon can become graphite, against 85 K for guessing their median. Many of the published ones are only upper bounds, and one is disputed. On the old cases, which are no test of the changes, it grew the metal in 19 of the 24 that did (RPBE in 4, and rev-vdW-DF2 in 2 if every adsorbate crowds every other), and wrongly in 3 of the 11 that didn't. It was off by 78 K (16%; +58 K) in 18 lowest reported temperatures of growth, against 47 K for guessing, and by 267 K (50%; +255 K) in 8 of decomposition, or 126 K (24%; +37 K) with graphite, against 86 K. Temperatures outside 50 to 650 °C count as those ends, and without graphite 9 of the 15 precursors didn't decompose below 650 °C. Most of the processes that grew the metal burn the ligands of Ru, Rh or Ir, and none confirms the model's growth from a chloride, or of a silicide or an aluminide. The model also missed our pass mark on published processes for Co, Cu, Ni, Pt, W and four nitrides, with no silicide or aluminide among them. They were listed beforehand, but the model was then changed after runs on closely related cycles, and a few weren't calculated. In rev-vdW-DF2 it grew the metal in 13 of 15 that did (7 if every adsorbate crowds every other, and 4 in RPBE), though two of those were only a Cu precursor's own decomposition. The count stayed at 13 until more of nitrogen's steps were added, which made it 14, but that came after these results had been seen, so the gain is no test. It grew the metal in just 2 of 12 more that had been set aside as poorer tests. It grew a conducting nitride in 2 of 10 that did, and only from 450 °C. Of 28 that gave an oxide, another nitride or nothing, it wrongly grew the conductor in 11 (4 with that crowding), and nothing in 14. With O₂ or O₃ as the only co-reactant, all 12 processes of Co, Cu, Ni and W really gave oxides, but it gave the metal in 7. It was off by a mean 122 K (23% of the absolute temperature; +89 K with its sign) in 11 lowest reported temperatures of growth, most of all on the nitrides, against 79 K for guessing their median. In 11 temperatures of decomposition, many only bounds and none on Cu or Ni, it was off by 264 K (51%; +264 K), or 135 K (26%; +84 K) with graphite, against 66 K. Those figures count as 650 °C the 2 that didn't grow below that, and the 7 that didn't decompose (1 with graphite)."], "members": [{"member": "Co(CH2CHCH2)(CO)3", "note": "None up to 923 K in rev-vdW-DF2, r²SCAN+rVV10, optB88-vdW and RPBE. How much of it would form wasn't calculated. With no Hubbard U, rev-vdW-DF2 forms CoO from its elements with a static energy of -1.58 eV, 32% less in size than r²SCAN+rVV10's -2.33, so it may miss an oxide. The precursor's carbon has no sink in the model's main runs, so any that stays shuts the face, and limits the growth by assumption. A lack of deposition by the precursor alone, or a window's upper end, is therefore no sign that it's stable. In the other limit, if its carbon can also become graphite with no barrier, which may be too easy, the precursor alone first goes on depositing at 100 °C in rev-vdW-DF2. Only bare C atoms and chains become graphite, so any other fragments can jam the face, and delay that by over 100 K. Near or below the simulated amounts of C*, DFT's layers rebuild the face or react, so their saturation is unsure, and a real face may go on reacting."}, {"member": "Co(CO)3(NO)", "note": "None up to 923 K in optB88-vdW. In optB88-vdW it may lie at a temperature above 673 K whose equations couldn't be integrated. With shared crowding, 923 K. How much of it would form wasn't calculated. With no Hubbard U, rev-vdW-DF2 forms CoO from its elements with a static energy of -1.58 eV, 32% less in size than r²SCAN+rVV10's -2.33, so it may miss an oxide. At 275 to 350 °C in RPBE the deposit rises in step with the precursor's dose, though the precursor alone deposits almost nothing. That run has only the shared steps, and may crowd the precursor's own O, N or Si differently, so either result may be false. The precursor's carbon has no sink in the model's main runs, so any that stays shuts the face, and limits the growth by assumption. A lack of deposition by the precursor alone, or a window's upper end, is therefore no sign that it's stable. In the other limit, if its carbon can also become graphite with no barrier, which may be too easy, the precursor alone first goes on depositing at 225 °C in rev-vdW-DF2. Only bare C atoms and chains become graphite, so any other fragments can jam the face, and delay that by over 100 K.", "rev-vdW-DF2": 898.0, "RPBE": 498.0}, {"member": "Co(EtCp)2", "note": "None up to 923 K in rev-vdW-DF2, r²SCAN+rVV10, optB88-vdW and RPBE. With no Hubbard U, rev-vdW-DF2 forms CoO from its elements with a static energy of -1.58 eV, 32% less in size than r²SCAN+rVV10's -2.33, so it may miss an oxide. The precursor's carbon has no sink in the model's main runs, so any that stays shuts the face, and limits the growth by assumption. A lack of deposition by the precursor alone, or a window's upper end, is therefore no sign that it's stable. In the other limit, if its carbon can also become graphite with no barrier, which may be too easy, the precursor alone first goes on depositing at 200 °C in rev-vdW-DF2. Only bare C atoms and chains become graphite, so any other fragments can jam the face, and delay that by over 100 K. Near or below the simulated amounts of C*, DFT's layers rebuild the face or react, so their saturation is unsure, and a real face may go on reacting."}, {"member": "Co(Me-amd)2", "note": "None up to 923 K in rev-vdW-DF2, r²SCAN+rVV10, optB88-vdW and RPBE. With no Hubbard U, rev-vdW-DF2 forms CoO from its elements with a static energy of -1.58 eV, 32% less in size than r²SCAN+rVV10's -2.33, so it may miss an oxide. The precursor's carbon has no sink in the model's main runs, so any that stays shuts the face, and limits the growth by assumption. A lack of deposition by the precursor alone, or a window's upper end, is therefore no sign that it's stable. In the other limit, if its carbon can also become graphite with no barrier, which may be too easy, the precursor alone first goes on depositing at 250 °C in rev-vdW-DF2. Only bare C atoms and chains become graphite, so any other fragments can jam the face, and delay that by over 100 K. Each functional takes free Co(Me-amd)2 at its own lowest spin, with 1 unpaired electron in rev-vdW-DF2, but 3 in r²SCAN+rVV10. On the face they all began from rev-vdW-DF2's spin, so one that favours another may bind it too weakly, by up to several tenths of an eV. Near or below the simulated amounts of C*, DFT's layers rebuild the face or react, so their saturation is unsure, and a real face may go on reacting."}, {"member": "Co(acac)2", "note": "None up to 923 K in rev-vdW-DF2, r²SCAN+rVV10, optB88-vdW and RPBE. With no Hubbard U, rev-vdW-DF2 forms CoO from its elements with a static energy of -1.58 eV, 32% less in size than r²SCAN+rVV10's -2.33, so it may miss an oxide. The precursor's carbon has no sink in the model's main runs, so any that stays shuts the face, and limits the growth by assumption. A lack of deposition by the precursor alone, or a window's upper end, is therefore no sign that it's stable. In the other limit, if its carbon can also become graphite with no barrier, which may be too easy, the precursor alone first goes on depositing at 150 °C in rev-vdW-DF2. Only bare C atoms and chains become graphite, so any other fragments can jam the face, and delay that by over 100 K. Each functional takes free Co(acac)2 at its own lowest spin, with 1 unpaired electron in rev-vdW-DF2, but 3 in r²SCAN+rVV10. On the face they all began from rev-vdW-DF2's spin, so one that favours another may bind it too weakly, by up to several tenths of an eV. Near or below the simulated amounts of C*, DFT's layers rebuild the face or react, so their saturation is unsure, and a real face may go on reacting."}, {"member": "Co(acac)3", "note": "None up to 923 K in rev-vdW-DF2, r²SCAN+rVV10, optB88-vdW and RPBE. With no Hubbard U, rev-vdW-DF2 forms CoO from its elements with a static energy of -1.58 eV, 32% less in size than r²SCAN+rVV10's -2.33, so it may miss an oxide. As the precursor lands, a ligand already lets go of much of its hold on the metal, so its binding includes that, and its first barriers aren't those of the whole molecule. Whether a search finds such a form is partly chance, and can make similar precursors' binding differ by over 2 eV. The precursor's carbon has no sink in the model's main runs, so any that stays shuts the face, and limits the growth by assumption. A lack of deposition by the precursor alone, or a window's upper end, is therefore no sign that it's stable. In the other limit, if its carbon can also become graphite with no barrier, which may be too easy, the precursor alone first goes on depositing at 175 °C in rev-vdW-DF2. Only bare C atoms and chains become graphite, so any other fragments can jam the face, and delay that by over 100 K. Near or below the simulated amounts of C*, DFT's layers rebuild the face or react, so their saturation is unsure, and a real face may go on reacting."}, {"member": "Co(iPr-amd)2", "note": "None up to 923 K in rev-vdW-DF2, r²SCAN+rVV10, optB88-vdW and RPBE. With no Hubbard U, rev-vdW-DF2 forms CoO from its elements with a static energy of -1.58 eV, 32% less in size than r²SCAN+rVV10's -2.33, so it may miss an oxide. As the precursor lands, a ligand already lets go of much of its hold on the metal, so its binding includes that, and its first barriers aren't those of the whole molecule. Whether a search finds such a form is partly chance, and can make similar precursors' binding differ by over 2 eV. The precursor's carbon has no sink in the model's main runs, so any that stays shuts the face, and limits the growth by assumption. A lack of deposition by the precursor alone, or a window's upper end, is therefore no sign that it's stable. In the other limit, if its carbon can also become graphite with no barrier, which may be too easy, the precursor alone first goes on depositing at 375 °C in rev-vdW-DF2. Only bare C atoms and chains become graphite, so any other fragments can jam the face, and delay that by over 100 K. Each functional takes free Co(iPr-amd)2 at its own lowest spin, with 1 unpaired electron in rev-vdW-DF2, but 3 in r²SCAN+rVV10 and 3 in RPBE. On the face they all began from rev-vdW-DF2's spin, so one that favours another may bind it too weakly, by up to several tenths of an eV. Near or below the simulated amounts of C*, DFT's layers rebuild the face or react, so their saturation is unsure, and a real face may go on reacting."}, {"member": "Co(tmeda)Cl2", "note": "None up to 923 K in rev-vdW-DF2, r²SCAN+rVV10, optB88-vdW and RPBE. With no Hubbard U, rev-vdW-DF2 forms CoO from its elements with a static energy of -1.58 eV, 32% less in size than r²SCAN+rVV10's -2.33, so it may miss an oxide. The precursor's carbon has no sink in the model's main runs, so any that stays shuts the face, and limits the growth by assumption. A lack of deposition by the precursor alone, or a window's upper end, is therefore no sign that it's stable. In the other limit, if its carbon can also become graphite with no barrier, which may be too easy, the precursor alone still stops up to 650 °C in rev-vdW-DF2. Other residues, or fragments that don't reach bare C, can still shut the face, so that is no sign of stability either."}, {"member": "Co2(CO)8", "note": "None up to 923 K in rev-vdW-DF2 and optB88-vdW. Perhaps lower in r²SCAN+rVV10 and RPBE. With shared crowding, 323 K. The cycles already deposit from 323 K in rev-vdW-DF2 (solid C) and 323 K in optB88-vdW (solid C), and only the favouring of that solid keeps this from counting. How much of it would form wasn't calculated. With no Hubbard U, rev-vdW-DF2 forms CoO from its elements with a static energy of -1.58 eV, 32% less in size than r²SCAN+rVV10's -2.33, so it may miss an oxide. The precursor's carbon has no sink in the model's main runs, so any that stays shuts the face, and limits the growth by assumption. A lack of deposition by the precursor alone, or a window's upper end, is therefore no sign that it's stable. In the other limit, if its carbon can also become graphite with no barrier, which may be too easy, the precursor alone first goes on depositing at 50 °C in rev-vdW-DF2. Only bare C atoms and chains become graphite, so any other fragments can jam the face, and delay that by over 100 K. Near or below the simulated amounts of C*, DFT's layers rebuild the face or react, so their saturation is unsure, and a real face may go on reacting.", "r²SCAN+rVV10": 323.0, "RPBE": 323.0}, {"member": "CoCl2", "note": "None up to 923 K in r²SCAN+rVV10 and RPBE. For this halide the functionals may err downhill. rev-vdW-DF2's enthalpy of 1/2 [CoCl2]2(g) → Co(s) + Cl2(g) at 25 °C is 0.99 eV, 40% under ωB97M-V's 1.66 (which uses the metal's measured sublimation), and optB88-vdW's is near it. So their growth, above all by the precursor alone, may be false or begin too cold. With no Hubbard U, rev-vdW-DF2 forms CoO from its elements with a static energy of -1.58 eV, 32% less in size than r²SCAN+rVV10's -2.33, so it may miss an oxide. In rev-vdW-DF2 CoCl2's dose is over 10,000 times its vapour pressure at 50 to 225 °C, so it would probably just condense there. The model doesn't let it, so any growth there may be false.", "rev-vdW-DF2": 573.0, "optB88-vdW": 623.0}, {"member": "CoCp(CO)2", "note": "None up to 923 K in rev-vdW-DF2, r²SCAN+rVV10, optB88-vdW and RPBE. With no Hubbard U, rev-vdW-DF2 forms CoO from its elements with a static energy of -1.58 eV, 32% less in size than r²SCAN+rVV10's -2.33, so it may miss an oxide. The precursor's carbon has no sink in the model's main runs, so any that stays shuts the face, and limits the growth by assumption. A lack of deposition by the precursor alone, or a window's upper end, is therefore no sign that it's stable. In the other limit, if its carbon can also become graphite with no barrier, which may be too easy, the precursor alone first goes on depositing at 225 °C in rev-vdW-DF2. Only bare C atoms and chains become graphite, so any other fragments can jam the face, and delay that by over 100 K. Near or below the simulated amounts of C*, DFT's layers rebuild the face or react, so their saturation is unsure, and a real face may go on reacting."}, {"member": "CoCp2", "note": "None up to 923 K in rev-vdW-DF2, r²SCAN+rVV10, optB88-vdW and RPBE. With no Hubbard U, rev-vdW-DF2 forms CoO from its elements with a static energy of -1.58 eV, 32% less in size than r²SCAN+rVV10's -2.33, so it may miss an oxide. The precursor's carbon has no sink in the model's main runs, so any that stays shuts the face, and limits the growth by assumption. A lack of deposition by the precursor alone, or a window's upper end, is therefore no sign that it's stable. In the other limit, if its carbon can also become graphite with no barrier, which may be too easy, the precursor alone first goes on depositing at 200 °C in rev-vdW-DF2. Only bare C atoms and chains become graphite, so any other fragments can jam the face, and delay that by over 100 K. Near or below the simulated amounts of C*, DFT's layers rebuild the face or react, so their saturation is unsure, and a real face may go on reacting."}, {"member": "CoH(PF3)4", "note": "None up to 923 K in rev-vdW-DF2, r²SCAN+rVV10, optB88-vdW and RPBE. The cycles already deposit from 348 K in rev-vdW-DF2 (solid Co2P), 523 K in r²SCAN+rVV10 (solid Co2P) and 323 K in optB88-vdW (solid Co2P), and only the favouring of that solid keeps this from counting. How much of it would form wasn't calculated. With no Hubbard U, rev-vdW-DF2 forms CoO from its elements with a static energy of -1.58 eV, 32% less in size than r²SCAN+rVV10's -2.33, so it may miss an oxide. Growth counts as self-limited at 600 to 650 °C in r²SCAN+rVV10, though it's unlimited at a lower temperature. Only thresholds tell the two apart, so it may still rise in step with the dose. Near or below the simulated amounts of C*, DFT's layers rebuild the face or react, so their saturation is unsure, and a real face may go on reacting."}]}, {"quantity": "the lowest temperature at which the precursor by itself goes on depositing its metal, or a carbide, nitride, oxide or phosphide of it, in K", "methods_and_checks": ["Our own mean-field simulations of thermal ALD on one face of the film, every 25 °C from 50 to 650 °C, with rate constants from plane-wave DFT: rev-vdW-DF2's structures and vibrations, and each functional's single points. Doses are 10 Pa of the precursor for 2 s and 100 Pa of each co-reactant for 10 s. optB88-vdW is close kin to rev-vdW-DF2, and RPBE has no dispersion, which can give a molecule a false barrier to landing. The model has only the film's own surface and buries free carbon only where a quantity says so, so it can miss the decomposition that ends a real window. It assumes that by-products never return, so that an uphill cycle can run, that a dose of Si or B limits itself, and that just one layer of a compound film can react in a cycle, and mixes freely. It also assumes that H and a co-reactant's own species don't crowd the precursor's, though in DFT's layers they do. Many windows rest on that, so a note gives rev-vdW-DF2's value with shared crowding where it differs. Each cycle has its own list of steps, whose choice can change a carbon-bearing precursor's growth hundreds of times, and decide whether there is any. A full layer can jam, since a step's products need their whole size in it, which can give a false lack of growth. Growth can be very sensitive to those sizes: making one residue 7% smaller cut one cycle's a hundredfold, and giving fragments that differ only in H their own sizes, in place of one, moved some onsets by over 200 K, in several functionals alike. Growth counts as the film's where it's near its composition, the precursor doesn't go on depositing with its residues, and no one foreign solid stays favoured, with over one atom a nm² of its foreign elements on the face, through all the doses (in unlimited growth, the precursor's) of the last cycle, or of most of the last ones where they swing. One usually is after some dose, so a real film may be impure. Growth doesn't count as self-limited where a longer dose of the precursor, or of a co-reactant with Al or Zn, was found to raise the deposit steeply, to several layers. All four functionals put every checked deposition from a halide, a carbonyl or RuO4 too far uphill, by about half of its enthalpy's mean size, so a lack of growth, or etching, may be false even where they agree. This model missed our pass mark against published processes (70% of each outcome right, and temperatures within 50 K, better than guessing their median and 75% in order). So did an earlier version, whose cases guided its changes. It ran at its own doses, on flat faces, and is fitted to no case, but wasn't built blind to any. Growth counted, self-limited or not, at any temperature that the paper tried, unless one foreign solid stayed favoured. The figures are rev-vdW-DF2's. Its new cases are too few for a pass. Of 6 processes that grew the metal, it grew it in 3, but all of those are just old cases with one more dose. In 6 that grew an oxide or a nitride, it grew no metal, but nothing else either. For 7 precursors, its temperatures of decomposition were a mean 219 K from the published ones (42% of the absolute temperature; +162 K with its sign), or 120 K (23%; +40 K) if their carbon can become graphite, against 85 K for guessing their median. Many of the published ones are only upper bounds, and one is disputed. On the old cases, which are no test of the changes, it grew the metal in 19 of the 24 that did (RPBE in 4, and rev-vdW-DF2 in 2 if every adsorbate crowds every other), and wrongly in 3 of the 11 that didn't. It was off by 78 K (16%; +58 K) in 18 lowest reported temperatures of growth, against 47 K for guessing, and by 267 K (50%; +255 K) in 8 of decomposition, or 126 K (24%; +37 K) with graphite, against 86 K. Temperatures outside 50 to 650 °C count as those ends, and without graphite 9 of the 15 precursors didn't decompose below 650 °C. Most of the processes that grew the metal burn the ligands of Ru, Rh or Ir, and none confirms the model's growth from a chloride, or of a silicide or an aluminide. The model also missed our pass mark on published processes for Co, Cu, Ni, Pt, W and four nitrides, with no silicide or aluminide among them. They were listed beforehand, but the model was then changed after runs on closely related cycles, and a few weren't calculated. In rev-vdW-DF2 it grew the metal in 13 of 15 that did (7 if every adsorbate crowds every other, and 4 in RPBE), though two of those were only a Cu precursor's own decomposition. The count stayed at 13 until more of nitrogen's steps were added, which made it 14, but that came after these results had been seen, so the gain is no test. It grew the metal in just 2 of 12 more that had been set aside as poorer tests. It grew a conducting nitride in 2 of 10 that did, and only from 450 °C. Of 28 that gave an oxide, another nitride or nothing, it wrongly grew the conductor in 11 (4 with that crowding), and nothing in 14. With O₂ or O₃ as the only co-reactant, all 12 processes of Co, Cu, Ni and W really gave oxides, but it gave the metal in 7. It was off by a mean 122 K (23% of the absolute temperature; +89 K with its sign) in 11 lowest reported temperatures of growth, most of all on the nitrides, against 79 K for guessing their median. In 11 temperatures of decomposition, many only bounds and none on Cu or Ni, it was off by 264 K (51%; +264 K), or 135 K (26%; +84 K) with graphite, against 66 K. Those figures count as 650 °C the 2 that didn't grow below that, and the 7 that didn't decompose (1 with graphite)."], "members": [{"member": "Co(CH2CHCH2)(CO)3", "note": "No temperature can be given in rev-vdW-DF2, optB88-vdW and RPBE. With shared crowding, 748 K. With no Hubbard U, rev-vdW-DF2 forms CoO from its elements with a static energy of -1.58 eV, 32% less in size than r²SCAN+rVV10's -2.33, so it may miss an oxide. The precursor's carbon has no sink in the model's main runs, so any that stays shuts the face, and limits the growth by assumption. A lack of deposition by the precursor alone, or a window's upper end, is therefore no sign that it's stable. In the other limit, if its carbon can also become graphite with no barrier, which may be too easy, the precursor alone first goes on depositing at 100 °C in rev-vdW-DF2. Only bare C atoms and chains become graphite, so any other fragments can jam the face, and delay that by over 100 K. Near or below the simulated amounts of C*, DFT's layers rebuild the face or react, so their saturation is unsure, and a real face may go on reacting."}, {"member": "Co(CO)3(NO)", "note": "No temperature can be given in RPBE. With no Hubbard U, rev-vdW-DF2 forms CoO from its elements with a static energy of -1.58 eV, 32% less in size than r²SCAN+rVV10's -2.33, so it may miss an oxide. At 275 to 350 °C in RPBE the deposit rises in step with the precursor's dose, though the precursor alone deposits almost nothing. That run has only the shared steps, and may crowd the precursor's own O, N or Si differently, so either result may be false. The precursor's carbon has no sink in the model's main runs, so any that stays shuts the face, and limits the growth by assumption. A lack of deposition by the precursor alone, or a window's upper end, is therefore no sign that it's stable. In the other limit, if its carbon can also become graphite with no barrier, which may be too easy, the precursor alone first goes on depositing at 225 °C in rev-vdW-DF2. Only bare C atoms and chains become graphite, so any other fragments can jam the face, and delay that by over 100 K.", "rev-vdW-DF2": 498.0, "r²SCAN+rVV10": 448.0, "optB88-vdW": 498.0}, {"member": "Co(EtCp)2", "note": "No temperature can be given in rev-vdW-DF2, r²SCAN+rVV10, optB88-vdW and RPBE. The precursor's carbon has no sink in the model's main runs, so any that stays shuts the face, and limits the growth by assumption. A lack of deposition by the precursor alone, or a window's upper end, is therefore no sign that it's stable. In the other limit, if its carbon can also become graphite with no barrier, which may be too easy, the precursor alone first goes on depositing at 200 °C in rev-vdW-DF2. Only bare C atoms and chains become graphite, so any other fragments can jam the face, and delay that by over 100 K. Near or below the simulated amounts of C*, DFT's layers rebuild the face or react, so their saturation is unsure, and a real face may go on reacting."}, {"member": "Co(Me-amd)2", "note": "No temperature can be given in rev-vdW-DF2, r²SCAN+rVV10, optB88-vdW and RPBE. The precursor's carbon has no sink in the model's main runs, so any that stays shuts the face, and limits the growth by assumption. A lack of deposition by the precursor alone, or a window's upper end, is therefore no sign that it's stable. In the other limit, if its carbon can also become graphite with no barrier, which may be too easy, the precursor alone first goes on depositing at 250 °C in rev-vdW-DF2. Only bare C atoms and chains become graphite, so any other fragments can jam the face, and delay that by over 100 K. Each functional takes free Co(Me-amd)2 at its own lowest spin, with 1 unpaired electron in rev-vdW-DF2, but 3 in r²SCAN+rVV10. On the face they all began from rev-vdW-DF2's spin, so one that favours another may bind it too weakly, by up to several tenths of an eV. Near or below the simulated amounts of C*, DFT's layers rebuild the face or react, so their saturation is unsure, and a real face may go on reacting."}, {"member": "Co(acac)2", "note": "No temperature can be given in rev-vdW-DF2, r²SCAN+rVV10, optB88-vdW and RPBE. With no Hubbard U, rev-vdW-DF2 forms CoO from its elements with a static energy of -1.58 eV, 32% less in size than r²SCAN+rVV10's -2.33, so it may miss an oxide. The precursor's carbon has no sink in the model's main runs, so any that stays shuts the face, and limits the growth by assumption. A lack of deposition by the precursor alone, or a window's upper end, is therefore no sign that it's stable. In the other limit, if its carbon can also become graphite with no barrier, which may be too easy, the precursor alone first goes on depositing at 150 °C in rev-vdW-DF2. Only bare C atoms and chains become graphite, so any other fragments can jam the face, and delay that by over 100 K. Each functional takes free Co(acac)2 at its own lowest spin, with 1 unpaired electron in rev-vdW-DF2, but 3 in r²SCAN+rVV10. On the face they all began from rev-vdW-DF2's spin, so one that favours another may bind it too weakly, by up to several tenths of an eV. Near or below the simulated amounts of C*, DFT's layers rebuild the face or react, so their saturation is unsure, and a real face may go on reacting."}, {"member": "Co(acac)3", "note": "No temperature can be given in rev-vdW-DF2, r²SCAN+rVV10, optB88-vdW and RPBE. With no Hubbard U, rev-vdW-DF2 forms CoO from its elements with a static energy of -1.58 eV, 32% less in size than r²SCAN+rVV10's -2.33, so it may miss an oxide. As the precursor lands, a ligand already lets go of much of its hold on the metal, so its binding includes that, and its first barriers aren't those of the whole molecule. Whether a search finds such a form is partly chance, and can make similar precursors' binding differ by over 2 eV. The precursor's carbon has no sink in the model's main runs, so any that stays shuts the face, and limits the growth by assumption. A lack of deposition by the precursor alone, or a window's upper end, is therefore no sign that it's stable. In the other limit, if its carbon can also become graphite with no barrier, which may be too easy, the precursor alone first goes on depositing at 175 °C in rev-vdW-DF2. Only bare C atoms and chains become graphite, so any other fragments can jam the face, and delay that by over 100 K. Near or below the simulated amounts of C*, DFT's layers rebuild the face or react, so their saturation is unsure, and a real face may go on reacting."}, {"member": "Co(iPr-amd)2", "note": "No temperature can be given in rev-vdW-DF2, r²SCAN+rVV10, optB88-vdW and RPBE. As the precursor lands, a ligand already lets go of much of its hold on the metal, so its binding includes that, and its first barriers aren't those of the whole molecule. Whether a search finds such a form is partly chance, and can make similar precursors' binding differ by over 2 eV. The precursor's carbon has no sink in the model's main runs, so any that stays shuts the face, and limits the growth by assumption. A lack of deposition by the precursor alone, or a window's upper end, is therefore no sign that it's stable. In the other limit, if its carbon can also become graphite with no barrier, which may be too easy, the precursor alone first goes on depositing at 375 °C in rev-vdW-DF2. Only bare C atoms and chains become graphite, so any other fragments can jam the face, and delay that by over 100 K. Each functional takes free Co(iPr-amd)2 at its own lowest spin, with 1 unpaired electron in rev-vdW-DF2, but 3 in r²SCAN+rVV10 and 3 in RPBE. On the face they all began from rev-vdW-DF2's spin, so one that favours another may bind it too weakly, by up to several tenths of an eV. Near or below the simulated amounts of C*, DFT's layers rebuild the face or react, so their saturation is unsure, and a real face may go on reacting."}, {"member": "Co(tmeda)Cl2", "note": "No temperature can be given in rev-vdW-DF2, r²SCAN+rVV10, optB88-vdW and RPBE. The precursor's carbon has no sink in the model's main runs, so any that stays shuts the face, and limits the growth by assumption. A lack of deposition by the precursor alone, or a window's upper end, is therefore no sign that it's stable. In the other limit, if its carbon can also become graphite with no barrier, which may be too easy, the precursor alone still stops up to 650 °C in rev-vdW-DF2. Other residues, or fragments that don't reach bare C, can still shut the face, so that is no sign of stability either."}, {"member": "Co2(CO)8", "note": "Perhaps lower in rev-vdW-DF2, r²SCAN+rVV10, optB88-vdW and RPBE. With no Hubbard U, rev-vdW-DF2 forms CoO from its elements with a static energy of -1.58 eV, 32% less in size than r²SCAN+rVV10's -2.33, so it may miss an oxide. The precursor's carbon has no sink in the model's main runs, so any that stays shuts the face, and limits the growth by assumption. A lack of deposition by the precursor alone, or a window's upper end, is therefore no sign that it's stable. In the other limit, if its carbon can also become graphite with no barrier, which may be too easy, the precursor alone first goes on depositing at 50 °C in rev-vdW-DF2. Only bare C atoms and chains become graphite, so any other fragments can jam the face, and delay that by over 100 K. Near or below the simulated amounts of C*, DFT's layers rebuild the face or react, so their saturation is unsure, and a real face may go on reacting.", "rev-vdW-DF2": 323.0, "r²SCAN+rVV10": 323.0, "optB88-vdW": 323.0, "RPBE": 323.0}, {"member": "CoCl2", "note": "None up to 923 K in r²SCAN+rVV10 and RPBE. For this halide the functionals may err downhill. rev-vdW-DF2's enthalpy of 1/2 [CoCl2]2(g) → Co(s) + Cl2(g) at 25 °C is 0.99 eV, 40% under ωB97M-V's 1.66 (which uses the metal's measured sublimation), and optB88-vdW's is near it. So their growth, above all by the precursor alone, may be false or begin too cold. In rev-vdW-DF2 CoCl2's dose is over 10,000 times its vapour pressure at 50 to 225 °C, so it would probably just condense there. The model doesn't let it, so any growth there may be false.", "rev-vdW-DF2": 573.0, "optB88-vdW": 623.0}, {"member": "CoCp(CO)2", "note": "No temperature can be given in rev-vdW-DF2, r²SCAN+rVV10, optB88-vdW and RPBE. With no Hubbard U, rev-vdW-DF2 forms CoO from its elements with a static energy of -1.58 eV, 32% less in size than r²SCAN+rVV10's -2.33, so it may miss an oxide. The precursor's carbon has no sink in the model's main runs, so any that stays shuts the face, and limits the growth by assumption. A lack of deposition by the precursor alone, or a window's upper end, is therefore no sign that it's stable. In the other limit, if its carbon can also become graphite with no barrier, which may be too easy, the precursor alone first goes on depositing at 225 °C in rev-vdW-DF2. Only bare C atoms and chains become graphite, so any other fragments can jam the face, and delay that by over 100 K. Near or below the simulated amounts of C*, DFT's layers rebuild the face or react, so their saturation is unsure, and a real face may go on reacting."}, {"member": "CoCp2", "note": "No temperature can be given in rev-vdW-DF2, r²SCAN+rVV10, optB88-vdW and RPBE. The precursor's carbon has no sink in the model's main runs, so any that stays shuts the face, and limits the growth by assumption. A lack of deposition by the precursor alone, or a window's upper end, is therefore no sign that it's stable. In the other limit, if its carbon can also become graphite with no barrier, which may be too easy, the precursor alone first goes on depositing at 200 °C in rev-vdW-DF2. Only bare C atoms and chains become graphite, so any other fragments can jam the face, and delay that by over 100 K. Near or below the simulated amounts of C*, DFT's layers rebuild the face or react, so their saturation is unsure, and a real face may go on reacting."}, {"member": "CoH(PF3)4", "note": "None up to 923 K in RPBE. Perhaps lower in optB88-vdW.", "rev-vdW-DF2": 348.0, "r²SCAN+rVV10": 573.0, "optB88-vdW": 323.0}]}, {"quantity": "the lowest temperature at which one dose of the precursor by itself leaves a C atom a nm² in broken ligands, in K", "methods_and_checks": ["Our own mean-field simulations of thermal ALD on one face of the film, every 25 °C from 50 to 650 °C, with rate constants from plane-wave DFT: rev-vdW-DF2's structures and vibrations, and each functional's single points. Doses are 10 Pa of the precursor for 2 s and 100 Pa of each co-reactant for 10 s. optB88-vdW is close kin to rev-vdW-DF2, and RPBE has no dispersion, which can give a molecule a false barrier to landing. The model has only the film's own surface and buries free carbon only where a quantity says so, so it can miss the decomposition that ends a real window. It assumes that by-products never return, so that an uphill cycle can run, that a dose of Si or B limits itself, and that just one layer of a compound film can react in a cycle, and mixes freely. It also assumes that H and a co-reactant's own species don't crowd the precursor's, though in DFT's layers they do. Many windows rest on that, so a note gives rev-vdW-DF2's value with shared crowding where it differs. Each cycle has its own list of steps, whose choice can change a carbon-bearing precursor's growth hundreds of times, and decide whether there is any. A full layer can jam, since a step's products need their whole size in it, which can give a false lack of growth. Growth can be very sensitive to those sizes: making one residue 7% smaller cut one cycle's a hundredfold, and giving fragments that differ only in H their own sizes, in place of one, moved some onsets by over 200 K, in several functionals alike. Growth counts as the film's where it's near its composition, the precursor doesn't go on depositing with its residues, and no one foreign solid stays favoured, with over one atom a nm² of its foreign elements on the face, through all the doses (in unlimited growth, the precursor's) of the last cycle, or of most of the last ones where they swing. One usually is after some dose, so a real film may be impure. Growth doesn't count as self-limited where a longer dose of the precursor, or of a co-reactant with Al or Zn, was found to raise the deposit steeply, to several layers. All four functionals put every checked deposition from a halide, a carbonyl or RuO4 too far uphill, by about half of its enthalpy's mean size, so a lack of growth, or etching, may be false even where they agree. This model missed our pass mark against published processes (70% of each outcome right, and temperatures within 50 K, better than guessing their median and 75% in order). So did an earlier version, whose cases guided its changes. It ran at its own doses, on flat faces, and is fitted to no case, but wasn't built blind to any. Growth counted, self-limited or not, at any temperature that the paper tried, unless one foreign solid stayed favoured. The figures are rev-vdW-DF2's. Its new cases are too few for a pass. Of 6 processes that grew the metal, it grew it in 3, but all of those are just old cases with one more dose. In 6 that grew an oxide or a nitride, it grew no metal, but nothing else either. For 7 precursors, its temperatures of decomposition were a mean 219 K from the published ones (42% of the absolute temperature; +162 K with its sign), or 120 K (23%; +40 K) if their carbon can become graphite, against 85 K for guessing their median. Many of the published ones are only upper bounds, and one is disputed. On the old cases, which are no test of the changes, it grew the metal in 19 of the 24 that did (RPBE in 4, and rev-vdW-DF2 in 2 if every adsorbate crowds every other), and wrongly in 3 of the 11 that didn't. It was off by 78 K (16%; +58 K) in 18 lowest reported temperatures of growth, against 47 K for guessing, and by 267 K (50%; +255 K) in 8 of decomposition, or 126 K (24%; +37 K) with graphite, against 86 K. Temperatures outside 50 to 650 °C count as those ends, and without graphite 9 of the 15 precursors didn't decompose below 650 °C. Most of the processes that grew the metal burn the ligands of Ru, Rh or Ir, and none confirms the model's growth from a chloride, or of a silicide or an aluminide. The model also missed our pass mark on published processes for Co, Cu, Ni, Pt, W and four nitrides, with no silicide or aluminide among them. They were listed beforehand, but the model was then changed after runs on closely related cycles, and a few weren't calculated. In rev-vdW-DF2 it grew the metal in 13 of 15 that did (7 if every adsorbate crowds every other, and 4 in RPBE), though two of those were only a Cu precursor's own decomposition. The count stayed at 13 until more of nitrogen's steps were added, which made it 14, but that came after these results had been seen, so the gain is no test. It grew the metal in just 2 of 12 more that had been set aside as poorer tests. It grew a conducting nitride in 2 of 10 that did, and only from 450 °C. Of 28 that gave an oxide, another nitride or nothing, it wrongly grew the conductor in 11 (4 with that crowding), and nothing in 14. With O₂ or O₃ as the only co-reactant, all 12 processes of Co, Cu, Ni and W really gave oxides, but it gave the metal in 7. It was off by a mean 122 K (23% of the absolute temperature; +89 K with its sign) in 11 lowest reported temperatures of growth, most of all on the nitrides, against 79 K for guessing their median. In 11 temperatures of decomposition, many only bounds and none on Cu or Ni, it was off by 264 K (51%; +264 K), or 135 K (26%; +84 K) with graphite, against 66 K. Those figures count as 650 °C the 2 that didn't grow below that, and the 7 that didn't decompose (1 with graphite)."], "members": [{"member": "Co(CH2CHCH2)(CO)3", "note": "Perhaps lower in rev-vdW-DF2, r²SCAN+rVV10, optB88-vdW and RPBE. With no Hubbard U, rev-vdW-DF2 forms CoO from its elements with a static energy of -1.58 eV, 32% less in size than r²SCAN+rVV10's -2.33, so it may miss an oxide. The precursor's carbon has no sink in the model's main runs, so any that stays shuts the face, and limits the growth by assumption. A lack of deposition by the precursor alone, or a window's upper end, is therefore no sign that it's stable. In the other limit, if its carbon can also become graphite with no barrier, which may be too easy, the precursor alone first goes on depositing at 100 °C in rev-vdW-DF2. Only bare C atoms and chains become graphite, so any other fragments can jam the face, and delay that by over 100 K. Near or below the simulated amounts of C*, DFT's layers rebuild the face or react, so their saturation is unsure, and a real face may go on reacting.", "rev-vdW-DF2": 323.0, "r²SCAN+rVV10": 323.0, "optB88-vdW": 323.0, "RPBE": 323.0}, {"member": "Co(CO)3(NO)", "note": "None up to 923 K in rev-vdW-DF2, r²SCAN+rVV10, optB88-vdW and RPBE. In optB88-vdW it may lie at a temperature above 673 K whose equations couldn't be integrated. With no Hubbard U, rev-vdW-DF2 forms CoO from its elements with a static energy of -1.58 eV, 32% less in size than r²SCAN+rVV10's -2.33, so it may miss an oxide. At 275 to 350 °C in RPBE the deposit rises in step with the precursor's dose, though the precursor alone deposits almost nothing. That run has only the shared steps, and may crowd the precursor's own O, N or Si differently, so either result may be false. The precursor's carbon has no sink in the model's main runs, so any that stays shuts the face, and limits the growth by assumption. A lack of deposition by the precursor alone, or a window's upper end, is therefore no sign that it's stable. In the other limit, if its carbon can also become graphite with no barrier, which may be too easy, the precursor alone first goes on depositing at 225 °C in rev-vdW-DF2. Only bare C atoms and chains become graphite, so any other fragments can jam the face, and delay that by over 100 K."}, {"member": "Co(EtCp)2", "note": "None up to 923 K in RPBE. Perhaps lower in rev-vdW-DF2, r²SCAN+rVV10 and optB88-vdW. The precursor's carbon has no sink in the model's main runs, so any that stays shuts the face, and limits the growth by assumption. A lack of deposition by the precursor alone, or a window's upper end, is therefore no sign that it's stable. In the other limit, if its carbon can also become graphite with no barrier, which may be too easy, the precursor alone first goes on depositing at 200 °C in rev-vdW-DF2. Only bare C atoms and chains become graphite, so any other fragments can jam the face, and delay that by over 100 K. Near or below the simulated amounts of C*, DFT's layers rebuild the face or react, so their saturation is unsure, and a real face may go on reacting.", "rev-vdW-DF2": 323.0, "r²SCAN+rVV10": 323.0, "optB88-vdW": 323.0}, {"member": "Co(Me-amd)2", "note": "None up to 923 K in RPBE. Perhaps lower in rev-vdW-DF2, r²SCAN+rVV10 and optB88-vdW. The precursor's carbon has no sink in the model's main runs, so any that stays shuts the face, and limits the growth by assumption. A lack of deposition by the precursor alone, or a window's upper end, is therefore no sign that it's stable. In the other limit, if its carbon can also become graphite with no barrier, which may be too easy, the precursor alone first goes on depositing at 250 °C in rev-vdW-DF2. Only bare C atoms and chains become graphite, so any other fragments can jam the face, and delay that by over 100 K. Each functional takes free Co(Me-amd)2 at its own lowest spin, with 1 unpaired electron in rev-vdW-DF2, but 3 in r²SCAN+rVV10. On the face they all began from rev-vdW-DF2's spin, so one that favours another may bind it too weakly, by up to several tenths of an eV. Near or below the simulated amounts of C*, DFT's layers rebuild the face or react, so their saturation is unsure, and a real face may go on reacting.", "rev-vdW-DF2": 323.0, "r²SCAN+rVV10": 323.0, "optB88-vdW": 323.0}, {"member": "Co(acac)2", "note": "None up to 923 K in RPBE. Perhaps lower in rev-vdW-DF2, r²SCAN+rVV10 and optB88-vdW. With no Hubbard U, rev-vdW-DF2 forms CoO from its elements with a static energy of -1.58 eV, 32% less in size than r²SCAN+rVV10's -2.33, so it may miss an oxide. The precursor's carbon has no sink in the model's main runs, so any that stays shuts the face, and limits the growth by assumption. A lack of deposition by the precursor alone, or a window's upper end, is therefore no sign that it's stable. In the other limit, if its carbon can also become graphite with no barrier, which may be too easy, the precursor alone first goes on depositing at 150 °C in rev-vdW-DF2. Only bare C atoms and chains become graphite, so any other fragments can jam the face, and delay that by over 100 K. Each functional takes free Co(acac)2 at its own lowest spin, with 1 unpaired electron in rev-vdW-DF2, but 3 in r²SCAN+rVV10. On the face they all began from rev-vdW-DF2's spin, so one that favours another may bind it too weakly, by up to several tenths of an eV. Near or below the simulated amounts of C*, DFT's layers rebuild the face or react, so their saturation is unsure, and a real face may go on reacting.", "rev-vdW-DF2": 323.0, "r²SCAN+rVV10": 323.0, "optB88-vdW": 323.0}, {"member": "Co(acac)3", "note": "None up to 923 K in RPBE. Perhaps lower in rev-vdW-DF2, r²SCAN+rVV10 and optB88-vdW. With no Hubbard U, rev-vdW-DF2 forms CoO from its elements with a static energy of -1.58 eV, 32% less in size than r²SCAN+rVV10's -2.33, so it may miss an oxide. As the precursor lands, a ligand already lets go of much of its hold on the metal, so its binding includes that, and its first barriers aren't those of the whole molecule. Whether a search finds such a form is partly chance, and can make similar precursors' binding differ by over 2 eV. The precursor's carbon has no sink in the model's main runs, so any that stays shuts the face, and limits the growth by assumption. A lack of deposition by the precursor alone, or a window's upper end, is therefore no sign that it's stable. In the other limit, if its carbon can also become graphite with no barrier, which may be too easy, the precursor alone first goes on depositing at 175 °C in rev-vdW-DF2. Only bare C atoms and chains become graphite, so any other fragments can jam the face, and delay that by over 100 K. Near or below the simulated amounts of C*, DFT's layers rebuild the face or react, so their saturation is unsure, and a real face may go on reacting.", "rev-vdW-DF2": 323.0, "r²SCAN+rVV10": 323.0, "optB88-vdW": 323.0}, {"member": "Co(iPr-amd)2", "note": "None up to 923 K in RPBE. Perhaps lower in rev-vdW-DF2, r²SCAN+rVV10 and optB88-vdW. As the precursor lands, a ligand already lets go of much of its hold on the metal, so its binding includes that, and its first barriers aren't those of the whole molecule. Whether a search finds such a form is partly chance, and can make similar precursors' binding differ by over 2 eV. The precursor's carbon has no sink in the model's main runs, so any that stays shuts the face, and limits the growth by assumption. A lack of deposition by the precursor alone, or a window's upper end, is therefore no sign that it's stable. In the other limit, if its carbon can also become graphite with no barrier, which may be too easy, the precursor alone first goes on depositing at 375 °C in rev-vdW-DF2. Only bare C atoms and chains become graphite, so any other fragments can jam the face, and delay that by over 100 K. Each functional takes free Co(iPr-amd)2 at its own lowest spin, with 1 unpaired electron in rev-vdW-DF2, but 3 in r²SCAN+rVV10 and 3 in RPBE. On the face they all began from rev-vdW-DF2's spin, so one that favours another may bind it too weakly, by up to several tenths of an eV. Near or below the simulated amounts of C*, DFT's layers rebuild the face or react, so their saturation is unsure, and a real face may go on reacting.", "rev-vdW-DF2": 323.0, "r²SCAN+rVV10": 323.0, "optB88-vdW": 323.0}, {"member": "Co(tmeda)Cl2", "note": "None up to 923 K in RPBE. The precursor's carbon has no sink in the model's main runs, so any that stays shuts the face, and limits the growth by assumption. A lack of deposition by the precursor alone, or a window's upper end, is therefore no sign that it's stable. In the other limit, if its carbon can also become graphite with no barrier, which may be too easy, the precursor alone still stops up to 650 °C in rev-vdW-DF2. Other residues, or fragments that don't reach bare C, can still shut the face, so that is no sign of stability either.", "r²SCAN+rVV10": 498.0}, {"member": "Co2(CO)8", "note": "None up to 923 K in rev-vdW-DF2, r²SCAN+rVV10, optB88-vdW and RPBE. With no Hubbard U, rev-vdW-DF2 forms CoO from its elements with a static energy of -1.58 eV, 32% less in size than r²SCAN+rVV10's -2.33, so it may miss an oxide. The precursor's carbon has no sink in the model's main runs, so any that stays shuts the face, and limits the growth by assumption. A lack of deposition by the precursor alone, or a window's upper end, is therefore no sign that it's stable. In the other limit, if its carbon can also become graphite with no barrier, which may be too easy, the precursor alone first goes on depositing at 50 °C in rev-vdW-DF2. Only bare C atoms and chains become graphite, so any other fragments can jam the face, and delay that by over 100 K. Near or below the simulated amounts of C*, DFT's layers rebuild the face or react, so their saturation is unsure, and a real face may go on reacting."}, {"member": "CoCp(CO)2", "note": "Perhaps lower in rev-vdW-DF2, r²SCAN+rVV10 and optB88-vdW. With no Hubbard U, rev-vdW-DF2 forms CoO from its elements with a static energy of -1.58 eV, 32% less in size than r²SCAN+rVV10's -2.33, so it may miss an oxide. The precursor's carbon has no sink in the model's main runs, so any that stays shuts the face, and limits the growth by assumption. A lack of deposition by the precursor alone, or a window's upper end, is therefore no sign that it's stable. In the other limit, if its carbon can also become graphite with no barrier, which may be too easy, the precursor alone first goes on depositing at 225 °C in rev-vdW-DF2. Only bare C atoms and chains become graphite, so any other fragments can jam the face, and delay that by over 100 K. Near or below the simulated amounts of C*, DFT's layers rebuild the face or react, so their saturation is unsure, and a real face may go on reacting.", "rev-vdW-DF2": 323.0, "r²SCAN+rVV10": 323.0, "optB88-vdW": 323.0, "RPBE": 423.0}, {"member": "CoCp2", "note": "None up to 923 K in RPBE. Perhaps lower in rev-vdW-DF2, r²SCAN+rVV10 and optB88-vdW. The precursor's carbon has no sink in the model's main runs, so any that stays shuts the face, and limits the growth by assumption. A lack of deposition by the precursor alone, or a window's upper end, is therefore no sign that it's stable. In the other limit, if its carbon can also become graphite with no barrier, which may be too easy, the precursor alone first goes on depositing at 200 °C in rev-vdW-DF2. Only bare C atoms and chains become graphite, so any other fragments can jam the face, and delay that by over 100 K. Near or below the simulated amounts of C*, DFT's layers rebuild the face or react, so their saturation is unsure, and a real face may go on reacting.", "rev-vdW-DF2": 323.0, "r²SCAN+rVV10": 323.0, "optB88-vdW": 323.0}]}, {"quantity": "the lowest temperature at which the precursor by itself goes on depositing if its carbon can also become graphite with no barrier, in K", "methods_and_checks": ["Our own mean-field simulations of thermal ALD on one face of the film, every 25 °C from 50 to 650 °C, with rate constants from plane-wave DFT: rev-vdW-DF2's structures and vibrations, and each functional's single points. Doses are 10 Pa of the precursor for 2 s and 100 Pa of each co-reactant for 10 s. optB88-vdW is close kin to rev-vdW-DF2, and RPBE has no dispersion, which can give a molecule a false barrier to landing. The model has only the film's own surface and buries free carbon only where a quantity says so, so it can miss the decomposition that ends a real window. It assumes that by-products never return, so that an uphill cycle can run, that a dose of Si or B limits itself, and that just one layer of a compound film can react in a cycle, and mixes freely. It also assumes that H and a co-reactant's own species don't crowd the precursor's, though in DFT's layers they do. Many windows rest on that, so a note gives rev-vdW-DF2's value with shared crowding where it differs. Each cycle has its own list of steps, whose choice can change a carbon-bearing precursor's growth hundreds of times, and decide whether there is any. A full layer can jam, since a step's products need their whole size in it, which can give a false lack of growth. Growth can be very sensitive to those sizes: making one residue 7% smaller cut one cycle's a hundredfold, and giving fragments that differ only in H their own sizes, in place of one, moved some onsets by over 200 K, in several functionals alike. Growth counts as the film's where it's near its composition, the precursor doesn't go on depositing with its residues, and no one foreign solid stays favoured, with over one atom a nm² of its foreign elements on the face, through all the doses (in unlimited growth, the precursor's) of the last cycle, or of most of the last ones where they swing. One usually is after some dose, so a real film may be impure. Growth doesn't count as self-limited where a longer dose of the precursor, or of a co-reactant with Al or Zn, was found to raise the deposit steeply, to several layers. All four functionals put every checked deposition from a halide, a carbonyl or RuO4 too far uphill, by about half of its enthalpy's mean size, so a lack of growth, or etching, may be false even where they agree. This model missed our pass mark against published processes (70% of each outcome right, and temperatures within 50 K, better than guessing their median and 75% in order). So did an earlier version, whose cases guided its changes. It ran at its own doses, on flat faces, and is fitted to no case, but wasn't built blind to any. Growth counted, self-limited or not, at any temperature that the paper tried, unless one foreign solid stayed favoured. The figures are rev-vdW-DF2's. Its new cases are too few for a pass. Of 6 processes that grew the metal, it grew it in 3, but all of those are just old cases with one more dose. In 6 that grew an oxide or a nitride, it grew no metal, but nothing else either. For 7 precursors, its temperatures of decomposition were a mean 219 K from the published ones (42% of the absolute temperature; +162 K with its sign), or 120 K (23%; +40 K) if their carbon can become graphite, against 85 K for guessing their median. Many of the published ones are only upper bounds, and one is disputed. On the old cases, which are no test of the changes, it grew the metal in 19 of the 24 that did (RPBE in 4, and rev-vdW-DF2 in 2 if every adsorbate crowds every other), and wrongly in 3 of the 11 that didn't. It was off by 78 K (16%; +58 K) in 18 lowest reported temperatures of growth, against 47 K for guessing, and by 267 K (50%; +255 K) in 8 of decomposition, or 126 K (24%; +37 K) with graphite, against 86 K. Temperatures outside 50 to 650 °C count as those ends, and without graphite 9 of the 15 precursors didn't decompose below 650 °C. Most of the processes that grew the metal burn the ligands of Ru, Rh or Ir, and none confirms the model's growth from a chloride, or of a silicide or an aluminide. The model also missed our pass mark on published processes for Co, Cu, Ni, Pt, W and four nitrides, with no silicide or aluminide among them. They were listed beforehand, but the model was then changed after runs on closely related cycles, and a few weren't calculated. In rev-vdW-DF2 it grew the metal in 13 of 15 that did (7 if every adsorbate crowds every other, and 4 in RPBE), though two of those were only a Cu precursor's own decomposition. The count stayed at 13 until more of nitrogen's steps were added, which made it 14, but that came after these results had been seen, so the gain is no test. It grew the metal in just 2 of 12 more that had been set aside as poorer tests. It grew a conducting nitride in 2 of 10 that did, and only from 450 °C. Of 28 that gave an oxide, another nitride or nothing, it wrongly grew the conductor in 11 (4 with that crowding), and nothing in 14. With O₂ or O₃ as the only co-reactant, all 12 processes of Co, Cu, Ni and W really gave oxides, but it gave the metal in 7. It was off by a mean 122 K (23% of the absolute temperature; +89 K with its sign) in 11 lowest reported temperatures of growth, most of all on the nitrides, against 79 K for guessing their median. In 11 temperatures of decomposition, many only bounds and none on Cu or Ni, it was off by 264 K (51%; +264 K), or 135 K (26%; +84 K) with graphite, against 66 K. Those figures count as 650 °C the 2 that didn't grow below that, and the 7 that didn't decompose (1 with graphite)."], "members": [{"member": "Co(CH2CHCH2)(CO)3", "note": "With shared crowding, 423 K. With no Hubbard U, rev-vdW-DF2 forms CoO from its elements with a static energy of -1.58 eV, 32% less in size than r²SCAN+rVV10's -2.33, so it may miss an oxide. The precursor's carbon has no sink in the model's main runs, so any that stays shuts the face, and limits the growth by assumption. A lack of deposition by the precursor alone, or a window's upper end, is therefore no sign that it's stable. In the other limit, if its carbon can also become graphite with no barrier, which may be too easy, the precursor alone first goes on depositing at 100 °C in rev-vdW-DF2. Only bare C atoms and chains become graphite, so any other fragments can jam the face, and delay that by over 100 K. Near or below the simulated amounts of C*, DFT's layers rebuild the face or react, so their saturation is unsure, and a real face may go on reacting.", "rev-vdW-DF2": 373.0, "r²SCAN+rVV10": 423.0, "optB88-vdW": 398.0, "RPBE": 423.0}, {"member": "Co(CO)3(NO)", "note": "No temperature can be given in RPBE. With no Hubbard U, rev-vdW-DF2 forms CoO from its elements with a static energy of -1.58 eV, 32% less in size than r²SCAN+rVV10's -2.33, so it may miss an oxide. At 275 to 350 °C in RPBE the deposit rises in step with the precursor's dose, though the precursor alone deposits almost nothing. That run has only the shared steps, and may crowd the precursor's own O, N or Si differently, so either result may be false. The precursor's carbon has no sink in the model's main runs, so any that stays shuts the face, and limits the growth by assumption. A lack of deposition by the precursor alone, or a window's upper end, is therefore no sign that it's stable. In the other limit, if its carbon can also become graphite with no barrier, which may be too easy, the precursor alone first goes on depositing at 225 °C in rev-vdW-DF2. Only bare C atoms and chains become graphite, so any other fragments can jam the face, and delay that by over 100 K.", "rev-vdW-DF2": 498.0, "r²SCAN+rVV10": 448.0, "optB88-vdW": 498.0}, {"member": "Co(EtCp)2", "note": "No temperature can be given in RPBE. With shared crowding, 498 K. The precursor's carbon has no sink in the model's main runs, so any that stays shuts the face, and limits the growth by assumption. A lack of deposition by the precursor alone, or a window's upper end, is therefore no sign that it's stable. In the other limit, if its carbon can also become graphite with no barrier, which may be too easy, the precursor alone first goes on depositing at 200 °C in rev-vdW-DF2. Only bare C atoms and chains become graphite, so any other fragments can jam the face, and delay that by over 100 K. Near or below the simulated amounts of C*, DFT's layers rebuild the face or react, so their saturation is unsure, and a real face may go on reacting."}, {"member": "Co(Me-amd)2", "note": "No temperature can be given in RPBE. The precursor's carbon has no sink in the model's main runs, so any that stays shuts the face, and limits the growth by assumption. A lack of deposition by the precursor alone, or a window's upper end, is therefore no sign that it's stable. In the other limit, if its carbon can also become graphite with no barrier, which may be too easy, the precursor alone first goes on depositing at 250 °C in rev-vdW-DF2. Only bare C atoms and chains become graphite, so any other fragments can jam the face, and delay that by over 100 K. Each functional takes free Co(Me-amd)2 at its own lowest spin, with 1 unpaired electron in rev-vdW-DF2, but 3 in r²SCAN+rVV10. On the face they all began from rev-vdW-DF2's spin, so one that favours another may bind it too weakly, by up to several tenths of an eV. Near or below the simulated amounts of C*, DFT's layers rebuild the face or react, so their saturation is unsure, and a real face may go on reacting.", "rev-vdW-DF2": 523.0, "r²SCAN+rVV10": 573.0, "optB88-vdW": 548.0}, {"member": "Co(acac)2", "note": "No temperature can be given in RPBE. With no Hubbard U, rev-vdW-DF2 forms CoO from its elements with a static energy of -1.58 eV, 32% less in size than r²SCAN+rVV10's -2.33, so it may miss an oxide. The precursor's carbon has no sink in the model's main runs, so any that stays shuts the face, and limits the growth by assumption. A lack of deposition by the precursor alone, or a window's upper end, is therefore no sign that it's stable. In the other limit, if its carbon can also become graphite with no barrier, which may be too easy, the precursor alone first goes on depositing at 150 °C in rev-vdW-DF2. Only bare C atoms and chains become graphite, so any other fragments can jam the face, and delay that by over 100 K. Each functional takes free Co(acac)2 at its own lowest spin, with 1 unpaired electron in rev-vdW-DF2, but 3 in r²SCAN+rVV10. On the face they all began from rev-vdW-DF2's spin, so one that favours another may bind it too weakly, by up to several tenths of an eV. Near or below the simulated amounts of C*, DFT's layers rebuild the face or react, so their saturation is unsure, and a real face may go on reacting.", "rev-vdW-DF2": 423.0, "optB88-vdW": 423.0}, {"member": "Co(acac)3", "note": "No temperature can be given in RPBE. With no Hubbard U, rev-vdW-DF2 forms CoO from its elements with a static energy of -1.58 eV, 32% less in size than r²SCAN+rVV10's -2.33, so it may miss an oxide. As the precursor lands, a ligand already lets go of much of its hold on the metal, so its binding includes that, and its first barriers aren't those of the whole molecule. Whether a search finds such a form is partly chance, and can make similar precursors' binding differ by over 2 eV. The precursor's carbon has no sink in the model's main runs, so any that stays shuts the face, and limits the growth by assumption. A lack of deposition by the precursor alone, or a window's upper end, is therefore no sign that it's stable. In the other limit, if its carbon can also become graphite with no barrier, which may be too easy, the precursor alone first goes on depositing at 175 °C in rev-vdW-DF2. Only bare C atoms and chains become graphite, so any other fragments can jam the face, and delay that by over 100 K. Near or below the simulated amounts of C*, DFT's layers rebuild the face or react, so their saturation is unsure, and a real face may go on reacting.", "rev-vdW-DF2": 448.0, "optB88-vdW": 423.0}, {"member": "Co(iPr-amd)2", "note": "No temperature can be given in RPBE. As the precursor lands, a ligand already lets go of much of its hold on the metal, so its binding includes that, and its first barriers aren't those of the whole molecule. Whether a search finds such a form is partly chance, and can make similar precursors' binding differ by over 2 eV. The precursor's carbon has no sink in the model's main runs, so any that stays shuts the face, and limits the growth by assumption. A lack of deposition by the precursor alone, or a window's upper end, is therefore no sign that it's stable. In the other limit, if its carbon can also become graphite with no barrier, which may be too easy, the precursor alone first goes on depositing at 375 °C in rev-vdW-DF2. Only bare C atoms and chains become graphite, so any other fragments can jam the face, and delay that by over 100 K. Each functional takes free Co(iPr-amd)2 at its own lowest spin, with 1 unpaired electron in rev-vdW-DF2, but 3 in r²SCAN+rVV10 and 3 in RPBE. On the face they all began from rev-vdW-DF2's spin, so one that favours another may bind it too weakly, by up to several tenths of an eV. Near or below the simulated amounts of C*, DFT's layers rebuild the face or react, so their saturation is unsure, and a real face may go on reacting.", "rev-vdW-DF2": 648.0, "optB88-vdW": 648.0}, {"member": "Co(tmeda)Cl2", "note": "No temperature can be given in rev-vdW-DF2, r²SCAN+rVV10, optB88-vdW and RPBE. The precursor's carbon has no sink in the model's main runs, so any that stays shuts the face, and limits the growth by assumption. A lack of deposition by the precursor alone, or a window's upper end, is therefore no sign that it's stable. In the other limit, if its carbon can also become graphite with no barrier, which may be too easy, the precursor alone still stops up to 650 °C in rev-vdW-DF2. Other residues, or fragments that don't reach bare C, can still shut the face, so that is no sign of stability either."}, {"member": "Co2(CO)8", "note": "Perhaps lower in rev-vdW-DF2, r²SCAN+rVV10, optB88-vdW and RPBE. With no Hubbard U, rev-vdW-DF2 forms CoO from its elements with a static energy of -1.58 eV, 32% less in size than r²SCAN+rVV10's -2.33, so it may miss an oxide. The precursor's carbon has no sink in the model's main runs, so any that stays shuts the face, and limits the growth by assumption. A lack of deposition by the precursor alone, or a window's upper end, is therefore no sign that it's stable. In the other limit, if its carbon can also become graphite with no barrier, which may be too easy, the precursor alone first goes on depositing at 50 °C in rev-vdW-DF2. Only bare C atoms and chains become graphite, so any other fragments can jam the face, and delay that by over 100 K. Near or below the simulated amounts of C*, DFT's layers rebuild the face or react, so their saturation is unsure, and a real face may go on reacting.", "rev-vdW-DF2": 323.0, "r²SCAN+rVV10": 323.0, "optB88-vdW": 323.0, "RPBE": 323.0}, {"member": "CoCp(CO)2", "note": "With shared crowding, 523 K. With no Hubbard U, rev-vdW-DF2 forms CoO from its elements with a static energy of -1.58 eV, 32% less in size than r²SCAN+rVV10's -2.33, so it may miss an oxide. The precursor's carbon has no sink in the model's main runs, so any that stays shuts the face, and limits the growth by assumption. A lack of deposition by the precursor alone, or a window's upper end, is therefore no sign that it's stable. In the other limit, if its carbon can also become graphite with no barrier, which may be too easy, the precursor alone first goes on depositing at 225 °C in rev-vdW-DF2. Only bare C atoms and chains become graphite, so any other fragments can jam the face, and delay that by over 100 K. Near or below the simulated amounts of C*, DFT's layers rebuild the face or react, so their saturation is unsure, and a real face may go on reacting.", "rev-vdW-DF2": 498.0, "r²SCAN+rVV10": 548.0, "optB88-vdW": 548.0, "RPBE": 548.0}, {"member": "CoCp2", "note": "No temperature can be given in RPBE. With shared crowding, 498 K. The precursor's carbon has no sink in the model's main runs, so any that stays shuts the face, and limits the growth by assumption. A lack of deposition by the precursor alone, or a window's upper end, is therefore no sign that it's stable. In the other limit, if its carbon can also become graphite with no barrier, which may be too easy, the precursor alone first goes on depositing at 200 °C in rev-vdW-DF2. Only bare C atoms and chains become graphite, so any other fragments can jam the face, and delay that by over 100 K. Near or below the simulated amounts of C*, DFT's layers rebuild the face or react, so their saturation is unsure, and a real face may go on reacting.", "r²SCAN+rVV10": 523.0, "optB88-vdW": 523.0}]}, {"quantity": "the width of the film's window of self-limited growth up to 400 °C, in K (25 for each temperature in it)", "methods_and_checks": ["Our own mean-field simulations of thermal ALD on one face of the film, every 25 °C from 50 to 650 °C, with rate constants from plane-wave DFT: rev-vdW-DF2's structures and vibrations, and each functional's single points. Doses are 10 Pa of the precursor for 2 s and 100 Pa of each co-reactant for 10 s. optB88-vdW is close kin to rev-vdW-DF2, and RPBE has no dispersion, which can give a molecule a false barrier to landing. The model has only the film's own surface and buries free carbon only where a quantity says so, so it can miss the decomposition that ends a real window. It assumes that by-products never return, so that an uphill cycle can run, that a dose of Si or B limits itself, and that just one layer of a compound film can react in a cycle, and mixes freely. It also assumes that H and a co-reactant's own species don't crowd the precursor's, though in DFT's layers they do. Many windows rest on that, so a note gives rev-vdW-DF2's value with shared crowding where it differs. Each cycle has its own list of steps, whose choice can change a carbon-bearing precursor's growth hundreds of times, and decide whether there is any. A full layer can jam, since a step's products need their whole size in it, which can give a false lack of growth. Growth can be very sensitive to those sizes: making one residue 7% smaller cut one cycle's a hundredfold, and giving fragments that differ only in H their own sizes, in place of one, moved some onsets by over 200 K, in several functionals alike. Growth counts as the film's where it's near its composition, the precursor doesn't go on depositing with its residues, and no one foreign solid stays favoured, with over one atom a nm² of its foreign elements on the face, through all the doses (in unlimited growth, the precursor's) of the last cycle, or of most of the last ones where they swing. One usually is after some dose, so a real film may be impure. Growth doesn't count as self-limited where a longer dose of the precursor, or of a co-reactant with Al or Zn, was found to raise the deposit steeply, to several layers. All four functionals put every checked deposition from a halide, a carbonyl or RuO4 too far uphill, by about half of its enthalpy's mean size, so a lack of growth, or etching, may be false even where they agree. This model missed our pass mark against published processes (70% of each outcome right, and temperatures within 50 K, better than guessing their median and 75% in order). So did an earlier version, whose cases guided its changes. It ran at its own doses, on flat faces, and is fitted to no case, but wasn't built blind to any. Growth counted, self-limited or not, at any temperature that the paper tried, unless one foreign solid stayed favoured. The figures are rev-vdW-DF2's. Its new cases are too few for a pass. Of 6 processes that grew the metal, it grew it in 3, but all of those are just old cases with one more dose. In 6 that grew an oxide or a nitride, it grew no metal, but nothing else either. For 7 precursors, its temperatures of decomposition were a mean 219 K from the published ones (42% of the absolute temperature; +162 K with its sign), or 120 K (23%; +40 K) if their carbon can become graphite, against 85 K for guessing their median. Many of the published ones are only upper bounds, and one is disputed. On the old cases, which are no test of the changes, it grew the metal in 19 of the 24 that did (RPBE in 4, and rev-vdW-DF2 in 2 if every adsorbate crowds every other), and wrongly in 3 of the 11 that didn't. It was off by 78 K (16%; +58 K) in 18 lowest reported temperatures of growth, against 47 K for guessing, and by 267 K (50%; +255 K) in 8 of decomposition, or 126 K (24%; +37 K) with graphite, against 86 K. Temperatures outside 50 to 650 °C count as those ends, and without graphite 9 of the 15 precursors didn't decompose below 650 °C. Most of the processes that grew the metal burn the ligands of Ru, Rh or Ir, and none confirms the model's growth from a chloride, or of a silicide or an aluminide. The model also missed our pass mark on published processes for Co, Cu, Ni, Pt, W and four nitrides, with no silicide or aluminide among them. They were listed beforehand, but the model was then changed after runs on closely related cycles, and a few weren't calculated. In rev-vdW-DF2 it grew the metal in 13 of 15 that did (7 if every adsorbate crowds every other, and 4 in RPBE), though two of those were only a Cu precursor's own decomposition. The count stayed at 13 until more of nitrogen's steps were added, which made it 14, but that came after these results had been seen, so the gain is no test. It grew the metal in just 2 of 12 more that had been set aside as poorer tests. It grew a conducting nitride in 2 of 10 that did, and only from 450 °C. Of 28 that gave an oxide, another nitride or nothing, it wrongly grew the conductor in 11 (4 with that crowding), and nothing in 14. With O₂ or O₃ as the only co-reactant, all 12 processes of Co, Cu, Ni and W really gave oxides, but it gave the metal in 7. It was off by a mean 122 K (23% of the absolute temperature; +89 K with its sign) in 11 lowest reported temperatures of growth, most of all on the nitrides, against 79 K for guessing their median. In 11 temperatures of decomposition, many only bounds and none on Cu or Ni, it was off by 264 K (51%; +264 K), or 135 K (26%; +84 K) with graphite, against 66 K. Those figures count as 650 °C the 2 that didn't grow below that, and the 7 that didn't decompose (1 with graphite)."], "members": [{"member": "Co(CH2CHCH2)(CO)3", "note": "With no Hubbard U, rev-vdW-DF2 forms CoO from its elements with a static energy of -1.58 eV, 32% less in size than r²SCAN+rVV10's -2.33, so it may miss an oxide. The precursor's carbon has no sink in the model's main runs, so any that stays shuts the face, and limits the growth by assumption. A lack of deposition by the precursor alone, or a window's upper end, is therefore no sign that it's stable. In the other limit, if its carbon can also become graphite with no barrier, which may be too easy, the precursor alone first goes on depositing at 100 °C in rev-vdW-DF2. Only bare C atoms and chains become graphite, so any other fragments can jam the face, and delay that by over 100 K. Near or below the simulated amounts of C*, DFT's layers rebuild the face or react, so their saturation is unsure, and a real face may go on reacting.", "rev-vdW-DF2": 0.0, "r²SCAN+rVV10": 0.0, "optB88-vdW": 0.0, "RPBE": 0.0}, {"member": "Co(CO)3(NO)", "note": "With no Hubbard U, rev-vdW-DF2 forms CoO from its elements with a static energy of -1.58 eV, 32% less in size than r²SCAN+rVV10's -2.33, so it may miss an oxide. At 275 to 350 °C in RPBE the deposit rises in step with the precursor's dose, though the precursor alone deposits almost nothing. That run has only the shared steps, and may crowd the precursor's own O, N or Si differently, so either result may be false. The precursor's carbon has no sink in the model's main runs, so any that stays shuts the face, and limits the growth by assumption. A lack of deposition by the precursor alone, or a window's upper end, is therefore no sign that it's stable. In the other limit, if its carbon can also become graphite with no barrier, which may be too easy, the precursor alone first goes on depositing at 225 °C in rev-vdW-DF2. Only bare C atoms and chains become graphite, so any other fragments can jam the face, and delay that by over 100 K.", "rev-vdW-DF2": 0.0, "r²SCAN+rVV10": 0.0, "optB88-vdW": 0.0, "RPBE": 25.0}, {"member": "Co(EtCp)2", "note": "With no Hubbard U, rev-vdW-DF2 forms CoO from its elements with a static energy of -1.58 eV, 32% less in size than r²SCAN+rVV10's -2.33, so it may miss an oxide. The precursor's carbon has no sink in the model's main runs, so any that stays shuts the face, and limits the growth by assumption. A lack of deposition by the precursor alone, or a window's upper end, is therefore no sign that it's stable. In the other limit, if its carbon can also become graphite with no barrier, which may be too easy, the precursor alone first goes on depositing at 200 °C in rev-vdW-DF2. Only bare C atoms and chains become graphite, so any other fragments can jam the face, and delay that by over 100 K. Near or below the simulated amounts of C*, DFT's layers rebuild the face or react, so their saturation is unsure, and a real face may go on reacting.", "rev-vdW-DF2": 0.0, "r²SCAN+rVV10": 0.0, "optB88-vdW": 0.0, "RPBE": 0.0}, {"member": "Co(Me-amd)2", "note": "With no Hubbard U, rev-vdW-DF2 forms CoO from its elements with a static energy of -1.58 eV, 32% less in size than r²SCAN+rVV10's -2.33, so it may miss an oxide. The precursor's carbon has no sink in the model's main runs, so any that stays shuts the face, and limits the growth by assumption. A lack of deposition by the precursor alone, or a window's upper end, is therefore no sign that it's stable. In the other limit, if its carbon can also become graphite with no barrier, which may be too easy, the precursor alone first goes on depositing at 250 °C in rev-vdW-DF2. Only bare C atoms and chains become graphite, so any other fragments can jam the face, and delay that by over 100 K. Each functional takes free Co(Me-amd)2 at its own lowest spin, with 1 unpaired electron in rev-vdW-DF2, but 3 in r²SCAN+rVV10. On the face they all began from rev-vdW-DF2's spin, so one that favours another may bind it too weakly, by up to several tenths of an eV. Near or below the simulated amounts of C*, DFT's layers rebuild the face or react, so their saturation is unsure, and a real face may go on reacting.", "rev-vdW-DF2": 0.0, "r²SCAN+rVV10": 0.0, "optB88-vdW": 0.0, "RPBE": 0.0}, {"member": "Co(acac)2", "note": "With no Hubbard U, rev-vdW-DF2 forms CoO from its elements with a static energy of -1.58 eV, 32% less in size than r²SCAN+rVV10's -2.33, so it may miss an oxide. The precursor's carbon has no sink in the model's main runs, so any that stays shuts the face, and limits the growth by assumption. A lack of deposition by the precursor alone, or a window's upper end, is therefore no sign that it's stable. In the other limit, if its carbon can also become graphite with no barrier, which may be too easy, the precursor alone first goes on depositing at 150 °C in rev-vdW-DF2. Only bare C atoms and chains become graphite, so any other fragments can jam the face, and delay that by over 100 K. Each functional takes free Co(acac)2 at its own lowest spin, with 1 unpaired electron in rev-vdW-DF2, but 3 in r²SCAN+rVV10. On the face they all began from rev-vdW-DF2's spin, so one that favours another may bind it too weakly, by up to several tenths of an eV. Near or below the simulated amounts of C*, DFT's layers rebuild the face or react, so their saturation is unsure, and a real face may go on reacting.", "rev-vdW-DF2": 0.0, "r²SCAN+rVV10": 0.0, "optB88-vdW": 0.0, "RPBE": 0.0}, {"member": "Co(acac)3", "note": "With no Hubbard U, rev-vdW-DF2 forms CoO from its elements with a static energy of -1.58 eV, 32% less in size than r²SCAN+rVV10's -2.33, so it may miss an oxide. As the precursor lands, a ligand already lets go of much of its hold on the metal, so its binding includes that, and its first barriers aren't those of the whole molecule. Whether a search finds such a form is partly chance, and can make similar precursors' binding differ by over 2 eV. The precursor's carbon has no sink in the model's main runs, so any that stays shuts the face, and limits the growth by assumption. A lack of deposition by the precursor alone, or a window's upper end, is therefore no sign that it's stable. In the other limit, if its carbon can also become graphite with no barrier, which may be too easy, the precursor alone first goes on depositing at 175 °C in rev-vdW-DF2. Only bare C atoms and chains become graphite, so any other fragments can jam the face, and delay that by over 100 K. Near or below the simulated amounts of C*, DFT's layers rebuild the face or react, so their saturation is unsure, and a real face may go on reacting.", "rev-vdW-DF2": 0.0, "r²SCAN+rVV10": 0.0, "optB88-vdW": 0.0, "RPBE": 0.0}, {"member": "Co(iPr-amd)2", "note": "With no Hubbard U, rev-vdW-DF2 forms CoO from its elements with a static energy of -1.58 eV, 32% less in size than r²SCAN+rVV10's -2.33, so it may miss an oxide. As the precursor lands, a ligand already lets go of much of its hold on the metal, so its binding includes that, and its first barriers aren't those of the whole molecule. Whether a search finds such a form is partly chance, and can make similar precursors' binding differ by over 2 eV. The precursor's carbon has no sink in the model's main runs, so any that stays shuts the face, and limits the growth by assumption. A lack of deposition by the precursor alone, or a window's upper end, is therefore no sign that it's stable. In the other limit, if its carbon can also become graphite with no barrier, which may be too easy, the precursor alone first goes on depositing at 375 °C in rev-vdW-DF2. Only bare C atoms and chains become graphite, so any other fragments can jam the face, and delay that by over 100 K. Each functional takes free Co(iPr-amd)2 at its own lowest spin, with 1 unpaired electron in rev-vdW-DF2, but 3 in r²SCAN+rVV10 and 3 in RPBE. On the face they all began from rev-vdW-DF2's spin, so one that favours another may bind it too weakly, by up to several tenths of an eV. Near or below the simulated amounts of C*, DFT's layers rebuild the face or react, so their saturation is unsure, and a real face may go on reacting.", "rev-vdW-DF2": 0.0, "r²SCAN+rVV10": 0.0, "optB88-vdW": 0.0, "RPBE": 0.0}, {"member": "Co(tmeda)Cl2", "note": "With no Hubbard U, rev-vdW-DF2 forms CoO from its elements with a static energy of -1.58 eV, 32% less in size than r²SCAN+rVV10's -2.33, so it may miss an oxide. The precursor's carbon has no sink in the model's main runs, so any that stays shuts the face, and limits the growth by assumption. A lack of deposition by the precursor alone, or a window's upper end, is therefore no sign that it's stable. In the other limit, if its carbon can also become graphite with no barrier, which may be too easy, the precursor alone still stops up to 650 °C in rev-vdW-DF2. Other residues, or fragments that don't reach bare C, can still shut the face, so that is no sign of stability either.", "rev-vdW-DF2": 0.0, "r²SCAN+rVV10": 0.0, "optB88-vdW": 0.0, "RPBE": 0.0}, {"member": "Co2(CO)8", "note": "With no Hubbard U, rev-vdW-DF2 forms CoO from its elements with a static energy of -1.58 eV, 32% less in size than r²SCAN+rVV10's -2.33, so it may miss an oxide. The precursor's carbon has no sink in the model's main runs, so any that stays shuts the face, and limits the growth by assumption. A lack of deposition by the precursor alone, or a window's upper end, is therefore no sign that it's stable. In the other limit, if its carbon can also become graphite with no barrier, which may be too easy, the precursor alone first goes on depositing at 50 °C in rev-vdW-DF2. Only bare C atoms and chains become graphite, so any other fragments can jam the face, and delay that by over 100 K. Near or below the simulated amounts of C*, DFT's layers rebuild the face or react, so their saturation is unsure, and a real face may go on reacting.", "rev-vdW-DF2": 0.0, "r²SCAN+rVV10": 0.0, "optB88-vdW": 0.0, "RPBE": 0.0}, {"member": "CoCl2", "note": "For this halide the functionals may err downhill. rev-vdW-DF2's enthalpy of 1/2 [CoCl2]2(g) → Co(s) + Cl2(g) at 25 °C is 0.99 eV, 40% under ωB97M-V's 1.66 (which uses the metal's measured sublimation), and optB88-vdW's is near it. So their growth, above all by the precursor alone, may be false or begin too cold. With no Hubbard U, rev-vdW-DF2 forms CoO from its elements with a static energy of -1.58 eV, 32% less in size than r²SCAN+rVV10's -2.33, so it may miss an oxide. In rev-vdW-DF2 CoCl2's dose is over 10,000 times its vapour pressure at 50 to 225 °C, so it would probably just condense there. The model doesn't let it, so any growth there may be false.", "rev-vdW-DF2": 0.0, "r²SCAN+rVV10": 0.0, "optB88-vdW": 0.0, "RPBE": 0.0}, {"member": "CoCp(CO)2", "note": "With no Hubbard U, rev-vdW-DF2 forms CoO from its elements with a static energy of -1.58 eV, 32% less in size than r²SCAN+rVV10's -2.33, so it may miss an oxide. The precursor's carbon has no sink in the model's main runs, so any that stays shuts the face, and limits the growth by assumption. A lack of deposition by the precursor alone, or a window's upper end, is therefore no sign that it's stable. In the other limit, if its carbon can also become graphite with no barrier, which may be too easy, the precursor alone first goes on depositing at 225 °C in rev-vdW-DF2. Only bare C atoms and chains become graphite, so any other fragments can jam the face, and delay that by over 100 K. Near or below the simulated amounts of C*, DFT's layers rebuild the face or react, so their saturation is unsure, and a real face may go on reacting.", "rev-vdW-DF2": 0.0, "r²SCAN+rVV10": 0.0, "optB88-vdW": 0.0, "RPBE": 0.0}, {"member": "CoCp2", "note": "With no Hubbard U, rev-vdW-DF2 forms CoO from its elements with a static energy of -1.58 eV, 32% less in size than r²SCAN+rVV10's -2.33, so it may miss an oxide. The precursor's carbon has no sink in the model's main runs, so any that stays shuts the face, and limits the growth by assumption. A lack of deposition by the precursor alone, or a window's upper end, is therefore no sign that it's stable. In the other limit, if its carbon can also become graphite with no barrier, which may be too easy, the precursor alone first goes on depositing at 200 °C in rev-vdW-DF2. Only bare C atoms and chains become graphite, so any other fragments can jam the face, and delay that by over 100 K. Near or below the simulated amounts of C*, DFT's layers rebuild the face or react, so their saturation is unsure, and a real face may go on reacting.", "rev-vdW-DF2": 0.0, "r²SCAN+rVV10": 0.0, "optB88-vdW": 0.0, "RPBE": 0.0}, {"member": "CoH(PF3)4", "note": "With no Hubbard U, rev-vdW-DF2 forms CoO from its elements with a static energy of -1.58 eV, 32% less in size than r²SCAN+rVV10's -2.33, so it may miss an oxide. Growth counts as self-limited at 600 to 650 °C in r²SCAN+rVV10, though it's unlimited at a lower temperature. Only thresholds tell the two apart, so it may still rise in step with the dose. Near or below the simulated amounts of C*, DFT's layers rebuild the face or react, so their saturation is unsure, and a real face may go on reacting.", "rev-vdW-DF2": 0.0, "r²SCAN+rVV10": 0.0, "optB88-vdW": 0.0, "RPBE": 0.0}], "agreement": {"margin": 25.0, "all methods but RPBE": {"on_each_member's_sign": {"agree": 0, "disagree": 0, "too_close_to_tell": 13}, "on_each_pair's_order": {"agree": 0, "disagree": 0, "too_close_to_tell": 78}}, "all methods": {"on_each_member's_sign": {"agree": 0, "disagree": 0, "too_close_to_tell": 13}, "on_each_pair's_order": {"agree": 0, "disagree": 0, "too_close_to_tell": 78}}, "r²SCAN+rVV10 against rev-vdW-DF2": {"on_each_member's_sign": {"agree": 0, "disagree": 0, "too_close_to_tell": 13}, "on_each_pair's_order": {"agree": 0, "disagree": 0, "too_close_to_tell": 78}, "mean_difference": 0.0, "mean_absolute_difference_as_percent_of_the_mean_size": null, "mean_absolute_difference_in_changes_between_members_as_percent_of_their_mean_size": null}, "optB88-vdW against rev-vdW-DF2": {"on_each_member's_sign": {"agree": 0, "disagree": 0, "too_close_to_tell": 13}, "on_each_pair's_order": {"agree": 0, "disagree": 0, "too_close_to_tell": 78}, "mean_difference": 0.0, "mean_absolute_difference_as_percent_of_the_mean_size": null, "mean_absolute_difference_in_changes_between_members_as_percent_of_their_mean_size": null}, "RPBE against rev-vdW-DF2": {"on_each_member's_sign": {"agree": 0, "disagree": 0, "too_close_to_tell": 13}, "on_each_pair's_order": {"agree": 0, "disagree": 0, "too_close_to_tell": 78}, "mean_difference": 1.92, "mean_absolute_difference_as_percent_of_the_mean_size": null, "mean_absolute_difference_in_changes_between_members_as_percent_of_their_mean_size": null}}}]}